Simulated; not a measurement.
{"formula": "Ba3CaPdO6", "space_group": "R-3c", "property": "orbital make-up of the electronic states", "method": {"name": "r²SCAN, with Löwdin's projections of the states", "program": "our DFT code", "known_error": "In our tests on 61 crystals, our DFT code and VASP agreed within 0.05 eV on a centre and 1 point on a share nine times in ten, but another choice of orbitals often changes a share by 10 to 60% of itself, and typically moves a centre by 0.1 eV, or by 0.3 for an early metal's d and 0.7 for a metal's p."}, "notes": ["Our DFT code projects the states on free atoms' orbitals, made orthogonal by Löwdin's method, and our own script averages over energy, so counts and shares are approximate.", "A shell's centre is the mean energy of the middle 80% of its filled states, over all its element's atoms, and its marks are the means around their 10% and 90% points. Its count includes its share of the bonds, so a formally empty shell has one too.", "What a shell has below the lowest energy that is counted, as in the 2s bands of N, O and F, is left out, so its count can be short.", "Energies are from the valence-band top, and states are counted down to −12 eV, or −17 for Ba 5p. A shell may have gaps between its marks, so its centre is a mean and needn't be a level. Weight in a distant band can pull a mark far out, and the centre too.", "The shares of the highest filled and the lowest empty state are means over any states that are degenerate with them. Those within 0.3 eV can differ, since a flatter band nearby can outweigh that state.", "The rest of the states lies in shells that aren't named, such as most elements' outer s, or in no orbital, as between the atoms. Most metals' empty p shells aren't projected on, so their neighbours' counts and shares take in part of that weight.", "The empty d shells of Ba and Ca are projected on for the shares, and not for the counts.", "The d shells of Ba and Ca are wide enough to take in part of the neighbours' states, so their weight in the filled states can be too high.", "These states are calculated without spin–orbit coupling, which would split Ba 5p.", "The remaining notes are on the crystal's structure and ground state.", "In our tests on compounds of Rh, Ir, Pd, Pt or Au with oxygen or a halogen, the gap in r²SCAN was typically 30 to 50% narrower than HSE06's, which may itself be too wide."], "structure": {"cell": {"a": 10.237, "c": 11.727}, "sites": [["Ba", "18e", 0.3635, 0, 0.25], ["Ca", "6a", 0, 0, 0.25], ["Pd", "6b", 0, 0, 0], ["O", "36f", 0.0181, 0.1684, 0.3935]], "relaxed_in": "r²SCAN", "starting_structure": "a guess, made by putting other elements into another crystal's structure, and relaxing or resizing it with learned potentials"}, "values": {"filled_shells": {"Ba 5p": {"electrons_per_atom": 5.9, "centre_eV": -10.93, "lower_mark_eV": -11.3, "upper_mark_eV": -9.9}, "Pd 4d": {"electrons_per_atom": 8.0, "centre_eV": -3.48, "lower_mark_eV": -4.6, "upper_mark_eV": -0.3}, "O 2p": {"electrons_per_atom": 5.2, "centre_eV": -1.75, "lower_mark_eV": -4.1, "upper_mark_eV": -0.5}}, "shares_within_0.3_eV_of_the_valence_band_top_percent": {"O 2p": 64, "Pd 4d": 28, "Ba 5d": 3, "Ca 3d": 1, "the rest": 4}, "shares_within_0.3_eV_of_the_conduction_band_bottom_percent": {"O 2p": 47, "Pd 4d": 39, "Ba 5d": 6, "the rest": 8}, "shares_of_the_highest_filled_state_percent": {"O 2p": 69, "Pd 4d": 26, "Ba 5d": 1, "the rest": 4}, "shares_of_the_lowest_empty_state_percent": {"O 2p": 42, "Pd 4d": 39, "Ba 5d": 11, "Ca 3d": 1, "the rest": 6}}, "ground_state": {"method": "r²SCAN", "program": "our DFT code", "energy_above_hull_meV_per_atom": 0, "magnetic_order": "none"}, "notes_on_the_results": {"notes": ["The highest energy at which Ba 5p holds most of the states is −10.43 eV, and the next band begins 5.75 eV above that."]}, "run_times": {"this_property": ["Our DFT code, r²SCAN single point with density of states, 2 runs (22 atoms, 4×4×4 k-mesh, 8×8×8 k-mesh for the density of states): 28 to 29 s each on 16 vCPUs (AMD EPYC).", "Of these, the runs added for the analysis of the shells (methods run: r²SCAN) used 7.5 vCPU-minutes.", "Of these, the runs added for the analysis of the band edges (methods run: r²SCAN) used 7.7 vCPU-minutes.", "A calculation may also rest on runs that weren't added for it."]}}